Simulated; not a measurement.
{"material": "Cmcm CaSO₄(010) on I4/mmm Ca₂ZnN₂(001)", "family": "junctions of semiconductors and insulators", "design": {"substrate": "Ca2ZnN2", "film": "CaSO4", "fit": 1}, "method": "One abrupt interface between two stoichiometric slabs in vacuum, at 0 K, with the film strained to the substrate. Indices are on the axes of each space group's standard setting. Each crystal was relaxed beforehand in r²SCAN+rVV10 in VASP. The learned potential PET-MAD ranked its faces and endings, and with D3 chose the arrangement, and but for magnetic metals and some other magnets set the film's thinning and inner displacements and each slab's far face, which DFT holds as they are. r²SCAN+rVV10 in our DFT code (PAW, 480 eV, dipole correction) relaxed up to 6 Å on each side of the interface, and the same atoms of each slab alone, for up to three pairs of endings. The values are those of the pair with the highest work of separation less the cost of its two cuts, which is the potential's less what the bare slabs gain in DFT. Band edges are those of the unstrained bulk crystals in HSE06, plus any spin–orbit shift from r²SCAN in VASP, lined up by the atoms' potentials in each slab's middle, and followed to the interface along any field there.", "check_against_measurements": {"summary": "The valence offsets were compared with published measurements on 103 pairs, whatever face was measured, and the conduction offsets on 40, many of them derived from measured gaps. They were 0.91 and 0.93 eV off (root mean square). Half of the valence offsets were within 0.38 eV, but 19 missed by over 1 eV, and the worst by 3.9 eV. Sorted afterwards, those with a face that is said to be made neutral by a partly filled plane, or with a warning of a field, did no better than predicting no change, and those with a gap of over 6 eV were about 1.2 eV off. The work and the dipole are unchecked. About a fifth of the library was added after this comparison: most of its magnets, ordered alloys and semimetals, every crystal of over 24 atoms, and those with Pr, Nd or a noble gas.", "properties": {"valence offset": {"bar": "missed, with a mean error in a change of 0.92 eV, against a bar of 0.35 and 1.76 for predicting no change", "least_change_taken_as_resolved": "0.95 eV"}, "conduction offset": {"bar": "missed, with a mean error in a change of 0.70 eV, against a bar of 0.35 and 1.42 for predicting no change", "least_change_taken_as_resolved": "0.95 eV"}}}, "known_limit": "Our DFT code often warns that a k-mesh, which is shifted off Γ, lacks the crystal's symmetry. For 107 bulk crystals with that warning, the HSE06 gaps were within 0.1 eV of VASP's. Its effect on the slabs is untested.", "warnings": ["Nothing tests how far the two crystals would react in time, or whether this interface could be grown. Other faces, endings or oxygen contents can give very different values."], "substrate": {"formula": "Ca2ZnN2", "space_group": "I4/mmm", "lattice_lengths_A": [3.563, 3.563, 12.53], "face": "(001)", "cells_in_the_ending": 1, "outer_planes_before_relaxing": "CaN, Zn at 2.0 Å", "on_the_relaxed_bare_face": "each element's outermost atom lies at a depth of 0.0 Å for Ca, 0.2 Å for N and 2.0 Å for Zn", "hse06_gap_eV": 1.6, "r2scan_rvv10_gap_without_spin_orbit_coupling_eV": 0.94, "spin_orbit_coupling_included": true, "bare_ionisation_energy_eV": 2.52, "bare_electron_affinity_eV": 0.93}, "film": {"formula": "CaSO4", "space_group": "Cmcm", "lattice_lengths_A": [6.945, 6.18, 6.971], "face": "(010)", "cells_in_the_ending": 1, "outer_planes_before_relaxing": "O₂, CaS at 0.9 Å, O₂ at 1.2 Å, O₂ at 1.8 Å", "on_the_relaxed_bare_face": "each element's outermost atom lies at a depth of 0.0 Å for O, 0.8 Å for S and 0.9 Å for Ca", "note": "The lattice lengths are the unstrained crystal's, and the bare levels the strained film's.", "hse06_gap_eV": 8.22, "r2scan_rvv10_gap_without_spin_orbit_coupling_eV": 6.95, "spin_orbit_coupling_included": false, "bare_ionisation_energy_eV": 8.53, "bare_electron_affinity_eV": 0.31}, "fit": "1 cell of CaSO₄(010) on 4 of Ca₂ZnN₂(001), with [001] along [010], in 50.8 Å² and 152 atoms; the film is strained by +2.6% and +2.2% in the plane and −1.0% along its normal", "values": {"valence_offset_eV": -5.23, "conduction_offset_eV": 1.39, "work_of_separation_J_per_m2": 0.61, "shortest_distance_across_A": 2.4, "interface_dipole_eV": 0.77, "alignment": "straddling (type I), with the lower conduction edge in Ca₂ZnN₂ and the higher valence edge in Ca₂ZnN₂"}, "standard_errors": {}, "definitions": {"valence_offset_eV": "The film's valence edge less the substrate's.", "conduction_offset_eV": "The film's conduction edge less the substrate's.", "work_of_separation_J_per_m2": "The energy to part the interface into two relaxed slabs, with the film still strained.", "shortest_distance_across_A": "The shortest distance between an atom of the substrate and one of the film.", "interface_dipole_eV": "How far joining raises the film's levels against the substrate's, from where a common vacuum level puts them."}, "search": ["the learned potential PET-MAD, with D3's dispersion, relaxed 32 placings, and has a work of separation of 0.84 J/m² for this one", "Ca₂ZnN₂ ends, before relaxing and in one cell of its face, in CaN, Zn at 2.0 Å", "CaSO₄ ends, before relaxing and in one cell of its face, in O₂, CaS at 0.9 Å, O₂ at 1.2 Å, O₂ at 1.8 Å"], "other_endings": [], "bonding": "shortest distance across 2.40 Å (Ca–N, the film's atom first); contacts within 1.17 times their covalent radii and 0.7 Å of both atoms' shortest: Ca–N 2.0 per nm² at 2.40 Å, O–Ca 7.9 per nm² at 2.65–2.67 Å", "structure": {"cell_A": [[7.127, 0.0, 0.0], [0.0, 7.127, 0.0], [0.0, 0.0, 56.0]], "symbols": "Ca N Zn N Ca Ca N Zn N Ca Ca N Zn N Ca Ca N Zn N Ca Ca N Zn N Ca Ca N Zn N Ca Ca N Zn N Ca Ca N Zn N Ca Ca N Zn N Ca Ca N Zn N Ca Ca N Zn N Ca Ca N Zn N Ca Ca N Zn N Ca Ca N Zn N Ca Ca N Zn N Ca Ca N Zn N Ca O O Ca S O O O O S Ca O O O O Ca S O O O O S Ca O O O O Ca S O O O O S Ca O O O O Ca S O O O O S Ca O O O O Ca S O O O O S Ca O O O O Ca S O O O O S Ca O O", "substrate_atoms": 80, "positions_from_the_learned_potential_A": [[0.0, 0.0, 6.58], [1.78, 1.78, 6.82], [1.78, 1.78, 8.65], [1.78, 1.78, 10.47], [0.0, 7.13, 10.67], [1.78, 1.78, 12.84], [3.56, 3.56, 13.05], [0.0, 0.0, 14.87], [0.0, 0.0, 16.7], [1.78, 1.78, 16.91], [0.0, 0.0, 19.1], [1.78, 1.78, 19.31], [1.78, 1.78, 21.14], [1.78, 1.78, 22.97], [0.0, 0.0, 23.18], [1.78, 1.78, 25.38], [3.57, 3.58, 25.38], [0.0, 7.11, 27.27], [0.0, 7.1, 29.05], [1.8, 1.76, 29.49], [0.0, 3.56, 6.58], [1.78, 5.35, 6.82], [1.78, 5.35, 8.65], [1.78, 5.34, 10.47], [0.0, 3.56, 10.67], [1.78, 5.34, 12.84], [3.56, 7.13, 13.05], [0.0, 3.56, 14.87], [0.0, 3.56, 16.7], [1.78, 5.34, 16.91], [0.0, 3.56, 19.1], [1.78, 5.34, 19.31], [1.78, 5.34, 21.14], [1.78, 5.34, 22.97], [0.0, 3.56, 23.18], [1.78, 5.34, 25.37], [3.56, 0.01, 25.75], [0.0, 3.56, 27.52], [7.13, 3.52, 29.37], [1.76, 5.29, 29.59], [3.56, 0.0, 6.58], [5.34, 1.78, 6.82], [5.35, 1.78, 8.65], [5.35, 1.78, 10.47], [3.56, 7.13, 10.67], [5.34, 1.78, 12.84], [7.13, 3.56, 13.05], [3.56, 0.0, 14.87], [3.56, 0.0, 16.7], [5.34, 1.78, 16.91], [3.56, 0.0, 19.1], [5.34, 1.78, 19.31], [5.34, 1.78, 21.14], [5.34, 1.78, 22.97], [3.56, 0.0, 23.18], [5.35, 1.78, 25.38], [0.0, 3.56, 25.67], [3.57, 7.07, 27.59], [3.57, 7.03, 29.46], [5.32, 1.76, 29.49], [3.56, 3.56, 6.58], [5.34, 5.35, 6.82], [5.35, 5.35, 8.65], [5.35, 5.34, 10.47], [3.56, 3.56, 10.67], [5.34, 5.34, 12.84], [7.13, 7.13, 13.05], [3.56, 3.56, 14.87], [3.56, 3.56, 16.7], [5.34, 5.34, 16.91], [3.56, 3.56, 19.1], [5.34, 5.34, 19.31], [5.34, 5.34, 21.14], [5.34, 5.34, 22.97], [3.56, 3.56, 23.18], [5.35, 5.35, 25.37], [0.0, 0.0, 25.46], [3.56, 3.55, 27.17], [3.56, 3.44, 28.92], [5.39, 5.3, 29.59], [0.02, 4.51, 49.42], [0.02, 2.05, 49.42], [0.02, 6.84, 48.56], [0.02, 3.28, 48.63], [2.37, 6.84, 48.42], [4.79, 6.86, 48.42], [1.22, 3.28, 47.72], [5.94, 3.28, 47.72], [3.58, 6.85, 47.58], [3.58, 3.28, 47.29], [3.6, 5.65, 46.68], [3.57, 0.91, 46.67], [0.01, 0.91, 46.4], [0.03, 5.65, 46.4], [0.02, 3.28, 45.59], [0.02, 6.85, 45.52], [2.4, 3.36, 45.23], [4.77, 3.21, 45.23], [1.21, 6.86, 44.64], [5.96, 6.84, 44.64], [3.58, 3.28, 44.34], [3.58, 6.85, 44.4], [3.49, 2.09, 43.49], [3.67, 4.48, 43.48], [0.1, 4.48, 43.32], [7.06, 2.09, 43.32], [0.02, 6.85, 42.47], [0.02, 3.28, 42.46], [2.39, 6.93, 42.17], [4.77, 6.77, 42.17], [1.21, 3.19, 41.58], [5.96, 3.37, 41.58], [3.58, 6.85, 41.29], [3.58, 3.28, 41.27], [3.49, 5.65, 40.43], [3.67, 0.92, 40.42], [0.1, 0.92, 40.26], [7.06, 5.65, 40.26], [0.02, 3.28, 39.41], [0.02, 6.85, 39.4], [2.39, 3.37, 39.11], [4.77, 3.2, 39.11], [1.21, 6.76, 38.52], [5.96, 6.94, 38.52], [3.58, 3.29, 38.23], [3.58, 6.85, 38.21], [3.49, 2.09, 37.37], [3.67, 4.48, 37.36], [0.1, 4.48, 37.2], [7.06, 2.09, 37.2], [0.02, 6.8, 36.41], [0.01, 3.28, 36.35], [2.38, 6.89, 35.98], [4.78, 6.92, 35.98], [1.19, 3.21, 35.43], [5.96, 3.36, 35.44], [3.58, 6.9, 35.11], [3.58, 3.31, 35.23], [3.59, 5.71, 34.23], [3.57, 0.97, 34.23], [0.01, 1.11, 33.1], [0.02, 5.93, 33.91], [0.01, 3.45, 33.38], [0.01, 6.81, 32.71], [2.36, 3.41, 33.05], [4.79, 3.4, 33.05], [1.23, 6.51, 31.9], [5.92, 6.5, 31.91], [3.58, 3.42, 32.2], [3.58, 6.96, 32.01], [3.57, 2.17, 31.39], [3.58, 4.65, 31.38]], "relaxed_positions_A": [[0.0, 0.0, 6.58], [1.78, 1.78, 6.82], [1.78, 1.78, 8.65], [1.78, 1.78, 10.47], [0.0, 7.13, 10.67], [1.78, 1.78, 12.84], [3.56, 3.56, 13.05], [0.0, 0.0, 14.87], [0.0, 0.0, 16.7], [1.78, 1.78, 16.91], [0.0, 0.0, 19.1], [1.78, 1.78, 19.31], [1.78, 1.78, 21.14], [1.78, 1.78, 22.97], [0.0, 0.0, 23.18], [1.78, 1.78, 25.37], [3.56, 3.56, 25.4], [-0.0, 7.12, 27.3], [-0.0, 7.11, 29.1], [1.79, 1.79, 29.48], [0.0, 3.56, 6.58], [1.78, 5.35, 6.82], [1.78, 5.35, 8.65], [1.78, 5.34, 10.47], [0.0, 3.56, 10.67], [1.78, 5.34, 12.84], [3.56, 7.13, 13.05], [0.0, 3.56, 14.87], [0.0, 3.56, 16.7], [1.78, 5.34, 16.91], [0.0, 3.56, 19.1], [1.78, 5.34, 19.31], [1.78, 5.34, 21.14], [1.78, 5.34, 22.97], [0.0, 3.56, 23.18], [1.78, 5.34, 25.37], [3.56, -0.0, 25.79], [-0.0, 3.56, 27.58], [7.13, 3.55, 29.46], [1.78, 5.31, 29.51], [3.56, 0.0, 6.58], [5.34, 1.78, 6.82], [5.35, 1.78, 8.65], [5.35, 1.78, 10.47], [3.56, 7.13, 10.67], [5.34, 1.78, 12.84], [7.13, 3.56, 13.05], [3.56, 0.0, 14.87], [3.56, 0.0, 16.7], [5.34, 1.78, 16.91], [3.56, 0.0, 19.1], [5.34, 1.78, 19.31], [5.34, 1.78, 21.14], [5.34, 1.78, 22.97], [3.56, 0.0, 23.18], [5.35, 1.78, 25.37], [-0.0, 3.56, 25.74], [3.56, 7.1, 27.62], [3.56, 7.1, 29.52], [5.33, 1.79, 29.48], [3.56, 3.56, 6.58], [5.34, 5.35, 6.82], [5.35, 5.35, 8.65], [5.35, 5.34, 10.47], [3.56, 3.56, 10.67], [5.34, 5.34, 12.84], [7.13, 7.13, 13.05], [3.56, 3.56, 14.87], [3.56, 3.56, 16.7], [5.34, 5.34, 16.91], [3.56, 3.56, 19.1], [5.34, 5.34, 19.31], [5.34, 5.34, 21.14], [5.34, 5.34, 22.97], [3.56, 3.56, 23.18], [5.35, 5.34, 25.37], [-0.0, -0.0, 25.48], [3.56, 3.56, 27.2], [3.56, 3.54, 28.96], [5.35, 5.31, 29.52], [-0.01, 4.68, 49.4], [-0.0, 2.22, 49.4], [-0.0, 7.01, 48.54], [-0.01, 3.45, 48.61], [2.35, 7.01, 48.39], [4.77, 7.04, 48.4], [1.2, 3.45, 47.7], [5.92, 3.45, 47.7], [3.56, 7.02, 47.56], [3.56, 3.45, 47.27], [3.58, 5.82, 46.66], [3.55, 1.08, 46.65], [-0.01, 1.08, 46.38], [0.0, 5.82, 46.37], [-0.01, 3.45, 45.56], [-0.0, 7.02, 45.5], [2.37, 3.53, 45.21], [4.74, 3.39, 45.21], [1.18, 7.03, 44.62], [5.93, 7.01, 44.62], [3.56, 3.46, 44.32], [3.56, 7.02, 44.38], [3.47, 2.26, 43.47], [3.65, 4.65, 43.46], [0.08, 4.65, 43.3], [7.04, 2.26, 43.3], [-0.0, 7.02, 42.45], [-0.0, 3.46, 42.43], [2.37, 7.1, 42.15], [4.75, 6.94, 42.15], [1.18, 3.37, 41.56], [5.93, 3.54, 41.56], [3.56, 7.02, 41.27], [3.56, 3.45, 41.25], [3.47, 5.82, 40.41], [3.65, 1.09, 40.4], [0.08, 1.09, 40.24], [7.04, 5.82, 40.24], [-0.0, 3.46, 39.39], [-0.0, 7.02, 39.37], [2.37, 3.54, 39.09], [4.75, 3.38, 39.09], [1.18, 6.93, 38.49], [5.93, 7.11, 38.5], [3.56, 3.46, 38.21], [3.56, 7.02, 38.19], [3.47, 2.26, 37.35], [3.65, 4.65, 37.34], [0.08, 4.65, 37.18], [7.04, 2.26, 37.18], [-0.01, 7.02, 36.25], [-0.01, 3.46, 36.32], [2.37, 7.03, 36.03], [4.75, 7.04, 36.03], [1.18, 3.39, 35.43], [5.94, 3.52, 35.43], [3.56, 7.03, 35.13], [3.56, 3.46, 35.17], [3.57, 5.83, 34.28], [3.55, 1.1, 34.27], [-0.02, 1.1, 33.84], [0.01, 5.84, 33.93], [-0.01, 3.48, 33.34], [-0.0, 7.0, 32.99], [2.35, 3.49, 33.07], [4.77, 3.48, 33.07], [1.21, 6.97, 32.15], [5.91, 6.94, 32.15], [3.56, 3.5, 32.2], [3.56, 7.07, 31.92], [3.55, 2.27, 31.39], [3.56, 4.74, 31.42]], "largest_force_eV_per_A": 0.025}, "notes_on_the_results": {"warnings": ["In the slab of CaSO₄, the elements' potentials have shifted from the bulk's by amounts that differ by 0.29 eV, and their mean places its edges."]}, "run_times": ["structure search with the learned potential PET-MAD and D3 (152 atoms): 326 s on 16 vCPUs (Intel Xeon).", "r²SCAN+rVV10 potentials and edges of a bulk crystal in our DFT code, 2 runs (5 to 12 atoms): 5 to 7 s each on 16 vCPUs (AMD EPYC, Intel Xeon).", "HSE06 band edges of a bulk crystal in our DFT code, 2 runs (5 to 12 atoms): 6 to 8 s each on 16 vCPUs (AMD EPYC).", "r²SCAN+rVV10 relaxation of a slab in our DFT code, 4 runs (72 to 152 atoms): 25 to 1,010 s each on 16 vCPUs (AMD EPYC, Intel Xeon).", "r²SCAN+rVV10 single point of a slab in our DFT code, 3 runs (72 to 152 atoms): 50 to 237 s each on 16 vCPUs (AMD EPYC, Intel Xeon)."]}